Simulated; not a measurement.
{"series": "Solutes and the host's own atoms diffusing along the (11-21)[1-100] symmetric tilt boundary of Co (hcp)", "what_changes": "the moving element", "about": "These values are gathered from the members' own records, and the series may have further members that aren't given here. A pair of members is compared in the methods that have both. The methods disagree on it if two put it in opposite orders, each by more than any stated margin, and it's otherwise too close to tell if one is within that margin. Signs are counted likewise. A percentage is null where the mean size is within the margin. Agreement between methods doesn't show that they're right.", "quantities": [{"quantity": "activation energy in the easiest direction, in eV", "methods_and_checks": ["Each activation energy counts from the lowest state in its own cell, so a boundary that binds the mover can have a higher one than the crystal and still carry more. H, B, C, N and O were made to travel only as interstitials. This sort missed its lab check, of activation energies in metals. Differences between guests in one metal were off by 0.41 eV, or 148% of their measured size. Differences between metals' self-diffusion were off by 0.50 eV, or 54% of their measured size. Most guests' measurements are of the triple product, which includes segregation, and were compared with the route's top over the guest in the perfect crystal. The median of three of our higher-energy boundaries stood for a polycrystal. Each was taken in its easiest direction, though a real polycrystal needs the harder ones too."], "members": [{"member": "C"}, {"member": "O"}, {"member": "Cr"}, {"member": "Co's own atoms"}, {"member": "Cu"}]}, {"quantity": "segregation energy of the lowest state, in eV (negative where it's bound)", "methods_and_checks": ["Each activation energy counts from the lowest state in its own cell, so a boundary that binds the mover can have a higher one than the crystal and still carry more. H, B, C, N and O were made to travel only as interstitials. This sort missed its lab check, of activation energies in metals. Differences between guests in one metal were off by 0.41 eV, or 148% of their measured size. Differences between metals' self-diffusion were off by 0.50 eV, or 54% of their measured size. Most guests' measurements are of the triple product, which includes segregation, and were compared with the route's top over the guest in the perfect crystal. The median of three of our higher-energy boundaries stood for a polycrystal. Each was taken in its easiest direction, though a real polycrystal needs the harder ones too."], "members": [{"member": "C"}, {"member": "O"}, {"member": "Cr"}, {"member": "Cu"}]}, {"quantity": "activation energy in the easiest direction less the perfect crystal's, in eV", "methods_and_checks": ["Each activation energy counts from the lowest state in its own cell, so a boundary that binds the mover can have a higher one than the crystal and still carry more. H, B, C, N and O were made to travel only as interstitials. This sort missed its lab check, of activation energies in metals. Differences between guests in one metal were off by 0.41 eV, or 148% of their measured size. Differences between metals' self-diffusion were off by 0.50 eV, or 54% of their measured size. Most guests' measurements are of the triple product, which includes segregation, and were compared with the route's top over the guest in the perfect crystal. The median of three of our higher-energy boundaries stood for a polycrystal. Each was taken in its easiest direction, though a real polycrystal needs the harder ones too."], "members": [{"member": "C"}, {"member": "O"}, {"member": "Cr"}, {"member": "Co's own atoms"}, {"member": "Cu"}]}, {"quantity": "activation energy of that mover's dilute flux in the easiest direction less the perfect crystal's, in eV (with the segregation energy counted)", "methods_and_checks": ["Each activation energy counts from the lowest state in its own cell, so a boundary that binds the mover can have a higher one than the crystal and still carry more. H, B, C, N and O were made to travel only as interstitials. This sort missed its lab check, of activation energies in metals. Differences between guests in one metal were off by 0.41 eV, or 148% of their measured size. Differences between metals' self-diffusion were off by 0.50 eV, or 54% of their measured size. Most guests' measurements are of the triple product, which includes segregation, and were compared with the route's top over the guest in the perfect crystal. The median of three of our higher-energy boundaries stood for a polycrystal. Each was taken in its easiest direction, though a real polycrystal needs the harder ones too."], "members": [{"member": "C"}, {"member": "O"}, {"member": "Cr"}, {"member": "Cu"}]}]}